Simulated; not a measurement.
{"formula": "Fr2CrS2", "space_group": "Ibam", "property": "effective masses", "method": {"name": "r²SCAN+rVV10 without spin–orbit coupling or phonons, as the bare bands' conductivity masses, averaged over each edge's carriers at 300 K", "program": "The DFT code and BoltzTraP2 26.3.1"}, "notes": ["A carrier's mass is the harmonic mean over directions.", "The distance to the next band is the least at one k-point, among the states within 0.1 eV of the edge.", "The moments are held in their order, which a real crystal may have lost at 300 K. Another order, even of nearly the same energy, can halve or double a heavy mass.", "Coordinates of k are in the reciprocal axes of the conventional cell.", "The remaining notes are on the crystal's structure and ground state.", "Nearly all the compounds of Fr from which the hull is built are copies of like elements' compounds, so a missing competing phase is likelier than usual.", "Without a U, the gap in r²SCAN+rVV10 of a compound with moments on an open d shell can be several times too narrow.", "r²SCAN+rVV10 can choose the wrong magnetic order, or give one to a crystal that really has none."], "caution": "Some of these results are doubtful; see the notes after them.", "structure": {"cell": {"a": 7.196, "b": 14.343, "c": 6.464}, "sites": [["Fr", "8j", 0.1586, 0.3505, 0], ["Cr", "4a", 0, 0, 0.25], ["S", "8j", 0.144, 0.1009, 0]], "relaxed_in": "r²SCAN+rVV10", "starting_structure": "a guess, made by putting other elements into another crystal's structure, with its cell estimated from like compounds, by learned potentials and a fit to DFT's volumes"}, "values": {"electron_mass_mₑ": 6.4, "electron_masses_by_direction_mₑ": {"along c": 3.0, "along a": 10, "along b": 28}, "electron_density_of_states_mass_mₑ": 9.2, "effective_density_of_conduction_states_at_300_K_per_cm3": 7e+20, "conduction_bottom_at": "near k = (0.61, 0, 0)", "distance_to_the_next_conduction_band_of_its_spin_eV": 0.47, "hole_mass_mₑ": 7.4, "hole_masses_by_direction_mₑ": {"along c": 4.0, "along a": 7.8, "along b": 33}, "hole_density_of_states_mass_mₑ": 7.9, "effective_density_of_valence_states_at_300_K_per_cm3": 5.5e+20, "valence_top_at": "near k = (0, 0, 0.57)", "distance_to_the_next_valence_band_of_its_spin_eV": 0.13}, "ground_state": {"method": "r²SCAN+rVV10", "program": "dft", "energy_above_hull_meV_per_atom": 6, "magnetic_order": "antiferromagnetic"}, "notes_on_the_results": {"notes": ["HSE06 puts the conduction bottom at Γ, so the electrons' masses may differ from these.", "The gap of these bands, 0.81 eV, is well under HSE06's, 2.25, but HSE06 can overstate the gaps of such compounds, so either may be the nearer."], "on_the_method": {"known_error": "We have no test on magnets or on bands as narrow as its electrons' and holes', whose masses depend strongly on the functional, and whose real carriers often hop as small polarons."}}, "run_times": {"this_property": ["r²SCAN+rVV10 single point with band energies, 6 runs (10 atoms, 128 k-points, spin-polarised): from 62 s (bands at 2 k-points) to 4.2 min (bands at 320 k-points) on 16 vCPUs (Intel Xeon), summing to 14 min.", "BoltzTraP2, band interpolation and Boltzmann transport (10 atoms, 6 bands, 246 irreducible k-points): 5 s on 4 vCPUs (AMD EPYC).", "Together these used 3.8 vCPU-hours."]}}